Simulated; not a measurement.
{"formula": "GeH2At2", "space_group": "C2/m", "property": "Bader charges", "method": {"name": "r²SCAN+rVV10, with Bader's analysis of the density", "program": "our DFT code", "known_error": "In our tests on over 100 crystals, our DFT code's and VASP's mean charges of an element differed by 0.01 e in the median, and by about 0.3 e at most, in perchlorates, where our DFT code's match a calculation with all the electrons."}, "notes": ["A Bader charge is not an oxidation state: in a salt it's usually smaller, and in an alloy it also counts how the atoms share the space.", "Our own script averages the atoms' charges, and gives any maximum of the density on a bond between two like atoms of a non-metal or metalloid to those atoms.", "The values leave out spin–orbit coupling.", "The remaining notes are on the crystal's structure and ground state.", "Nearly all the compounds of At from which the hull is built are copies of like elements' compounds, so a missing competing phase is likelier than usual.", "Spin–orbit coupling, left out unless a result names it, is strong in At. In our r²SCAN tests it raised four astatides' formation energies by 0.2 eV per At atom, lowered KAtF₄'s by as much, and narrowed the astatides' gaps by up to 0.9 eV.", "The gap in r²SCAN+rVV10 is typically 20 to 30% too narrow, by our tests.", "With spin–orbit coupling a gap in r²SCAN+rVV10 is usually too narrow, so it needn't be nearer the real one than the gap without."], "structure": {"cell": {"a": 7.463, "b": 4.308, "c": 9.141, "beta": 89.99}, "sites": [["Ge", "2a", 0, 0, 0], ["H", "4i", 0.0032, 0, 0.4593], ["At", "4i", 0.3334, 0, 0.8012]], "relaxed_in": "r²SCAN+rVV10", "starting_structure": "a guess, made by putting other elements into another crystal's structure, with its cell estimated from like compounds, by learned potentials and a fit to DFT's volumes"}, "values": {"mean_charges_e": {"Ge": 0.59, "H": -0.01, "At": -0.28}, "mean_basin_volumes_Å3": {"Ge": 20.6, "H": 9.8, "At": 48.3}}, "ground_state": {"method": "r²SCAN+rVV10", "program": "our DFT code", "energy_above_hull_meV_per_atom": 25, "magnetic_order": "none"}, "notes_on_the_results": {"notes": ["The basins leave out 7% of the cell, where the density is under 0.001 electrons per bohr³.", "The remaining notes are on the crystal's structure and ground state.", "The crystal's structure is within 0.1 Å of space group P-3m1."]}, "run_times": {"this_property": ["Our DFT code, r²SCAN+rVV10 single point with Bader charges (5 atoms, 240 k-points): 23 s on 4 vCPUs (Intel Xeon)."]}}